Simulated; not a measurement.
{"material": "R-3m Ca₂PI(10-14) on P4/nmm LaOBr(001)", "family": "junctions of semiconductors and insulators", "design": {"substrate": "LaOBr", "film": "Ca2PI", "fit": 1}, "method": "One abrupt interface between two stoichiometric slabs in vacuum, at 0 K, with the film strained to the substrate. Indices are on the axes of each space group's standard setting. Each crystal was relaxed beforehand in r²SCAN+rVV10 in VASP. The learned potential PET-MAD ranked its faces and endings, and with D3 chose the arrangement, and but for magnetic metals and some other magnets set the film's thinning and inner displacements and each slab's far face, which DFT holds as they are. r²SCAN+rVV10 in our DFT code (PAW, 480 eV, dipole correction) relaxed up to 6 Å on each side of the interface, and the same atoms of each slab alone, for up to three pairs of endings. The values are those of the pair with the highest work of separation less the cost of its two cuts, which is the potential's less what the bare slabs gain in DFT. Band edges are those of the unstrained bulk crystals in HSE06, plus any spin–orbit shift from r²SCAN in VASP, lined up by the atoms' potentials in each slab's middle, and followed to the interface along any field there.", "check_against_measurements": {"summary": "The valence offsets were compared with published measurements on 103 pairs, whatever face was measured, and the conduction offsets on 40, many of them derived from measured gaps. They were 0.91 and 0.93 eV off (root mean square). Half of the valence offsets were within 0.38 eV, but 19 missed by over 1 eV, and the worst by 3.9 eV. Sorted afterwards, those with a face that is said to be made neutral by a partly filled plane, or with a warning of a field, did no better than predicting no change, and those with a gap of over 6 eV were about 1.2 eV off. The work and the dipole are unchecked. About a fifth of the library was added after this comparison: most of its magnets, ordered alloys and semimetals, every crystal of over 24 atoms, and those with Pr, Nd or a noble gas.", "properties": {"valence offset": {"bar": "missed, with a mean error in a change of 0.92 eV, against a bar of 0.35 and 1.76 for predicting no change", "least_change_taken_as_resolved": "0.95 eV"}, "conduction offset": {"bar": "missed, with a mean error in a change of 0.70 eV, against a bar of 0.35 and 1.42 for predicting no change", "least_change_taken_as_resolved": "0.95 eV"}}}, "known_limit": "Our DFT code often warns that a k-mesh, which is shifted off Γ, lacks the crystal's symmetry. For 107 bulk crystals with that warning, the HSE06 gaps were within 0.1 eV of VASP's. Its effect on the slabs is untested.", "warnings": ["Nothing tests how far the two crystals would react in time, or whether this interface could be grown. Other faces, endings or oxygen contents can give very different values."], "substrate": {"formula": "LaOBr", "space_group": "P4/nmm", "lattice_lengths_A": [4.143, 4.143, 7.401], "face": "(001)", "cells_in_the_ending": 1, "outer_planes_before_relaxing": "Br, La at 1.5 Å, O₂ at 2.7 Å", "on_the_relaxed_bare_face": "each element's outermost atom lies at a depth of 0.0 Å for Br, 1.6 Å for La and 2.8 Å for O", "hse06_gap_eV": 5.02, "r2scan_rvv10_gap_without_spin_orbit_coupling_eV": 4.18, "spin_orbit_coupling_included": true, "bare_ionisation_energy_eV": 7.65, "bare_electron_affinity_eV": 2.63}, "film": {"formula": "Ca2PI", "space_group": "R-3m", "lattice_lengths_A": [4.289, 4.289, 22.14], "face": "(10-14)", "cells_in_the_ending": 1, "outer_planes_before_relaxing": "CaPI, Ca at 0.5 Å", "on_the_relaxed_bare_face": "each element's outermost atom lies at a depth of 0.0 Å for I, 0.1 Å for Ca and 0.1 Å for P", "note": "The lattice lengths are the unstrained crystal's, and the bare levels the strained film's.", "hse06_gap_eV": 2.32, "r2scan_rvv10_gap_without_spin_orbit_coupling_eV": 1.91, "spin_orbit_coupling_included": true, "bare_ionisation_energy_eV": 4.49, "bare_electron_affinity_eV": 2.16}, "fit": "4 cells of Ca₂PI(10-14) on 9 of LaOBr(001), with [04-4-1] along [100], in 154.5 Å² and 258 atoms; the film is strained by +2.5% and −1.1% in the plane and −0.1% along its normal", "values": {"valence_offset_eV": 3.36, "conduction_offset_eV": 0.66, "work_of_separation_J_per_m2": 0.21, "shortest_distance_across_A": 3.5, "interface_dipole_eV": 0.19, "alignment": "staggered (type II), with the lower conduction edge in LaOBr and the higher valence edge in Ca₂PI"}, "standard_errors": {}, "definitions": {"valence_offset_eV": "The film's valence edge less the substrate's.", "conduction_offset_eV": "The film's conduction edge less the substrate's.", "work_of_separation_J_per_m2": "The energy to part the interface into two relaxed slabs, with the film still strained.", "shortest_distance_across_A": "The shortest distance between an atom of the substrate and one of the film.", "interface_dipole_eV": "How far joining raises the film's levels against the substrate's, from where a common vacuum level puts them."}, "search": ["the learned potential PET-MAD, with D3's dispersion, relaxed 32 placings, and has a work of separation of 0.32 J/m² for this one", "LaOBr ends, before relaxing and in one cell of its face, in Br, La at 1.5 Å, O₂ at 2.7 Å", "Ca₂PI ends, before relaxing and in one cell of its face, in CaPI, Ca at 0.5 Å"], "other_endings": [], "bonding": "shortest distance across 3.50 Å (Ca–Br, the film's atom first); contacts within 1.17 times their covalent radii and 0.7 Å of both atoms' shortest: none", "structure": {"cell_A": [[12.43, 0.0, 0.0], [0.0, 12.43, 0.0], [0.0, 0.0, 53.76]], "symbols": "Br La O O La Br Br La O O La Br Br La O O La Br Br La O O La Br Br La O O La Br Br La O O La Br Br La O O La Br Br La O O La Br Br La O O La Br Br La O O La Br Br La O O La Br Br La O O La Br Br La O O La Br Br La O O La Br Br La O O La Br Br La O O La Br Br La O O La Br Br La O O La Br Br La O O La Br Br La O O La Br Br La O O La Br Br La O O La Br Br La O O La Br Br La O O La Br Br La O O La Br Br La O O La Br Br La O O La Br Ca P I Ca Ca P I Ca Ca P I Ca Ca P I Ca Ca P I Ca Ca P I Ca Ca P I Ca Ca P I Ca Ca P I Ca Ca P I Ca Ca P I Ca Ca P I Ca Ca P I Ca Ca P I Ca Ca P I Ca Ca P I Ca Ca P I Ca Ca P I Ca Ca P I Ca Ca P I Ca Ca P I Ca Ca P I Ca Ca P I Ca Ca P I Ca", "substrate_atoms": 162, "positions_from_the_learned_potential_A": [[2.07, 0.0, 7.37], [0.0, 2.07, 8.96], [0.01, 0.0, 10.16], [2.08, 2.07, 10.16], [2.07, 0.0, 11.36], [0.0, 2.07, 12.85], [2.07, 0.0, 14.88], [0.0, 2.07, 16.37], [0.0, 0.0, 17.56], [2.07, 2.07, 17.56], [2.07, 0.0, 18.76], [0.0, 2.07, 20.25], [2.07, 0.0, 22.28], [0.0, 2.06, 23.72], [12.43, 12.43, 24.99], [2.06, 2.06, 24.94], [2.07, 0.01, 26.14], [0.07, 2.11, 27.85], [2.07, 4.15, 7.37], [0.0, 6.22, 8.96], [0.01, 4.15, 10.16], [2.08, 6.22, 10.16], [2.07, 4.15, 11.36], [0.0, 6.21, 12.85], [2.07, 4.14, 14.88], [0.0, 6.21, 16.37], [0.0, 4.14, 17.56], [2.07, 6.21, 17.56], [2.07, 4.14, 18.76], [0.0, 6.21, 20.25], [2.07, 4.14, 22.28], [12.43, 6.22, 23.7], [0.0, 4.14, 24.94], [2.08, 6.21, 24.94], [2.08, 4.14, 26.1], [12.4, 6.26, 27.68], [2.07, 8.29, 7.37], [0.0, 10.36, 8.96], [0.01, 8.29, 10.16], [2.08, 10.36, 10.16], [2.07, 8.29, 11.36], [0.0, 10.36, 12.85], [2.07, 8.29, 14.88], [0.0, 10.36, 16.37], [0.0, 8.29, 17.56], [2.07, 10.36, 17.56], [2.07, 8.29, 18.76], [0.0, 10.36, 20.25], [2.07, 8.29, 22.28], [0.0, 10.36, 23.73], [0.0, 8.28, 24.92], [2.08, 10.36, 24.96], [2.06, 8.28, 26.09], [0.0, 10.2, 27.73], [6.21, 0.0, 7.37], [4.15, 2.07, 8.96], [4.15, 0.0, 10.16], [6.22, 2.07, 10.16], [6.22, 0.0, 11.36], [4.14, 2.07, 12.85], [6.21, 0.0, 14.88], [4.14, 2.07, 16.37], [4.14, 0.0, 17.56], [6.21, 2.07, 17.56], [6.21, 0.0, 18.76], [4.14, 2.07, 20.25], [6.21, 0.0, 22.28], [4.14, 2.07, 23.74], [4.14, 12.42, 24.94], [6.23, 2.08, 24.94], [6.21, 0.01, 26.11], [4.16, 2.05, 27.59], [6.21, 4.15, 7.37], [4.15, 6.22, 8.96], [4.15, 4.15, 10.16], [6.22, 6.22, 10.16], [6.22, 4.15, 11.36], [4.14, 6.21, 12.85], [6.21, 4.14, 14.88], [4.14, 6.21, 16.37], [4.14, 4.14, 17.56], [6.21, 6.21, 17.56], [6.21, 4.14, 18.76], [4.14, 6.21, 20.25], [6.21, 4.14, 22.28], [4.15, 6.21, 23.72], [4.15, 4.16, 24.94], [6.22, 6.22, 24.99], [6.21, 4.15, 26.14], [4.09, 6.14, 27.84], [6.21, 8.29, 7.37], [4.15, 10.36, 8.96], [4.15, 8.29, 10.16], [6.22, 10.36, 10.16], [6.22, 8.29, 11.36], [4.14, 10.36, 12.85], [6.21, 8.29, 14.88], [4.14, 10.36, 16.37], [4.14, 8.29, 17.56], [6.21, 10.36, 17.56], [6.21, 8.29, 18.76], [4.14, 10.36, 20.25], [6.21, 8.29, 22.28], [4.14, 10.37, 23.72], [4.15, 8.29, 24.98], [6.21, 10.35, 24.95], [6.23, 8.3, 26.11], [4.14, 10.52, 27.84], [10.36, 0.0, 7.37], [8.29, 2.07, 8.96], [8.29, 0.0, 10.16], [10.36, 2.07, 10.16], [10.36, 0.0, 11.36], [8.29, 2.07, 12.85], [10.36, 0.0, 14.88], [8.29, 2.07, 16.37], [8.29, 0.0, 17.56], [10.36, 2.07, 17.56], [10.36, 0.0, 18.76], [8.29, 2.07, 20.25], [10.36, 0.0, 22.28], [8.28, 2.08, 23.72], [8.3, 0.01, 24.96], [10.36, 2.06, 24.98], [10.35, 12.42, 26.11], [8.11, 2.07, 27.84], [10.36, 4.15, 7.37], [8.29, 6.22, 8.96], [8.29, 4.15, 10.16], [10.36, 6.22, 10.16], [10.36, 4.15, 11.36], [8.29, 6.21, 12.85], [10.36, 4.14, 14.88], [8.29, 6.21, 16.37], [8.29, 4.14, 17.56], [10.36, 6.21, 17.56], [10.36, 4.14, 18.76], [8.29, 6.21, 20.25], [10.36, 4.14, 22.28], [8.29, 6.21, 23.73], [8.29, 4.14, 24.97], [10.37, 6.21, 24.92], [10.37, 4.16, 26.08], [8.45, 6.21, 27.73], [10.36, 8.29, 7.37], [8.29, 10.36, 8.96], [8.29, 8.29, 10.16], [10.36, 10.36, 10.16], [10.36, 8.29, 11.36], [8.29, 10.36, 12.85], [10.36, 8.29, 14.88], [8.29, 10.36, 16.37], [8.29, 8.29, 17.56], [10.36, 10.36, 17.56], [10.36, 8.29, 18.76], [8.29, 10.36, 20.25], [10.36, 8.29, 22.28], [8.29, 10.35, 23.73], [8.29, 8.29, 24.95], [10.36, 10.36, 24.95], [10.37, 8.28, 26.14], [8.3, 10.35, 27.72], [1.64, 4.54, 46.34], [4.42, 4.88, 46.26], [1.35, 7.94, 46.39], [1.06, 11.33, 46.04], [4.6, 4.69, 43.44], [10.56, 8.05, 43.22], [1.23, 4.96, 43.18], [0.98, 8.31, 43.01], [10.7, 7.91, 40.4], [1.12, 8.16, 40.15], [4.23, 5.06, 40.15], [3.97, 8.42, 39.91], [1.27, 8.02, 37.32], [1.01, 5.16, 37.07], [10.34, 8.27, 37.07], [3.87, 5.42, 36.83], [1.16, 5.02, 34.21], [4.01, 5.29, 34.03], [0.88, 8.4, 34.04], [6.85, 5.51, 33.74], [4.14, 5.12, 31.13], [0.84, 11.63, 30.94], [3.85, 8.5, 31.03], [0.45, 8.86, 30.64], [10.97, 1.43, 46.34], [1.31, 1.77, 46.26], [10.68, 4.84, 46.39], [10.38, 8.23, 46.04], [1.49, 1.58, 43.44], [7.45, 4.95, 43.22], [10.55, 1.85, 43.18], [10.3, 5.2, 43.01], [7.59, 4.8, 40.4], [10.44, 5.06, 40.15], [1.12, 1.95, 40.15], [0.87, 5.31, 39.91], [10.59, 4.91, 37.32], [10.34, 2.06, 37.07], [7.23, 5.16, 37.07], [0.76, 2.31, 36.83], [10.48, 1.93, 34.21], [0.89, 2.17, 34.03], [10.21, 5.3, 34.03], [3.75, 2.43, 33.83], [1.07, 2.04, 31.13], [10.11, 8.5, 30.87], [0.78, 5.4, 31.07], [9.75, 5.74, 30.65], [7.86, 10.75, 46.34], [10.63, 11.09, 46.26], [7.57, 1.73, 46.39], [7.28, 5.12, 46.04], [10.81, 10.91, 43.44], [4.34, 1.84, 43.22], [7.44, 11.18, 43.18], [7.19, 2.1, 43.01], [4.48, 1.7, 40.4], [7.34, 1.95, 40.15], [10.44, 11.27, 40.15], [10.19, 2.2, 39.91], [7.48, 1.8, 37.32], [7.23, 11.38, 37.07], [4.12, 2.06, 37.07], [10.08, 11.63, 36.83], [7.37, 11.24, 34.2], [10.22, 11.49, 34.0], [7.12, 2.17, 34.06], [0.67, 11.75, 33.75], [10.38, 11.38, 31.16], [6.98, 5.34, 30.93], [10.11, 2.33, 31.03], [6.71, 2.56, 30.75], [4.75, 7.65, 46.34], [7.52, 7.98, 46.26], [4.46, 11.05, 46.39], [4.17, 2.01, 46.04], [7.7, 7.8, 43.44], [1.24, 11.16, 43.22], [4.33, 8.07, 43.18], [4.08, 11.42, 43.01], [1.38, 11.02, 40.4], [4.23, 11.27, 40.15], [7.34, 8.16, 40.15], [7.08, 11.53, 39.91], [4.38, 11.12, 37.32], [4.12, 8.27, 37.07], [1.01, 11.38, 37.07], [6.97, 8.53, 36.83], [4.25, 8.13, 34.21], [7.12, 8.39, 34.0], [4.01, 11.49, 34.07], [9.98, 8.63, 33.71], [7.24, 8.23, 31.17], [3.93, 2.25, 31.08], [6.96, 11.65, 30.97], [3.62, 11.9, 30.75]], "relaxed_positions_A": [[2.07, 0.0, 7.37], [0.0, 2.07, 8.96], [0.01, 0.0, 10.16], [2.08, 2.07, 10.16], [2.07, 0.0, 11.36], [0.0, 2.07, 12.85], [2.07, 0.0, 14.88], [0.0, 2.07, 16.37], [0.0, 0.0, 17.56], [2.07, 2.07, 17.56], [2.07, 0.0, 18.76], [0.0, 2.07, 20.25], [2.07, 0.0, 22.28], [-0.0, 2.07, 23.76], [12.43, 12.43, 24.98], [2.06, 2.07, 24.94], [2.08, 0.0, 26.14], [0.05, 2.11, 27.78], [2.07, 4.15, 7.37], [0.0, 6.22, 8.96], [0.01, 4.15, 10.16], [2.08, 6.22, 10.16], [2.07, 4.15, 11.36], [0.0, 6.21, 12.85], [2.07, 4.14, 14.88], [0.0, 6.21, 16.37], [0.0, 4.14, 17.56], [2.07, 6.21, 17.56], [2.07, 4.14, 18.76], [0.0, 6.21, 20.25], [2.07, 4.14, 22.28], [12.43, 6.22, 23.75], [0.0, 4.13, 24.95], [2.08, 6.21, 24.95], [2.08, 4.14, 26.14], [12.41, 6.24, 27.64], [2.07, 8.29, 7.37], [0.0, 10.36, 8.96], [0.01, 8.29, 10.16], [2.08, 10.36, 10.16], [2.07, 8.29, 11.36], [0.0, 10.36, 12.85], [2.07, 8.29, 14.88], [0.0, 10.36, 16.37], [0.0, 8.29, 17.56], [2.07, 10.36, 17.56], [2.07, 8.29, 18.76], [0.0, 10.36, 20.25], [2.07, 8.29, 22.28], [-0.0, 10.35, 23.77], [0.01, 8.28, 24.93], [2.08, 10.36, 24.96], [2.07, 8.28, 26.13], [0.02, 10.24, 27.69], [6.21, 0.0, 7.37], [4.15, 2.07, 8.96], [4.15, 0.0, 10.16], [6.22, 2.07, 10.16], [6.22, 0.0, 11.36], [4.14, 2.07, 12.85], [6.21, 0.0, 14.88], [4.14, 2.07, 16.37], [4.14, 0.0, 17.56], [6.21, 2.07, 17.56], [6.21, 0.0, 18.76], [4.14, 2.07, 20.25], [6.21, 0.0, 22.28], [4.15, 2.07, 23.77], [4.14, 12.41, 24.93], [6.23, 2.08, 24.93], [6.21, 0.01, 26.13], [4.16, 2.05, 27.56], [6.21, 4.15, 7.37], [4.15, 6.22, 8.96], [4.15, 4.15, 10.16], [6.22, 6.22, 10.16], [6.22, 4.15, 11.36], [4.14, 6.21, 12.85], [6.21, 4.14, 14.88], [4.14, 6.21, 16.37], [4.14, 4.14, 17.56], [6.21, 6.21, 17.56], [6.21, 4.14, 18.76], [4.14, 6.21, 20.25], [6.21, 4.14, 22.28], [4.15, 6.21, 23.77], [4.15, 4.16, 24.95], [6.22, 6.22, 24.99], [6.21, 4.14, 26.16], [4.1, 6.17, 27.78], [6.21, 8.29, 7.37], [4.15, 10.36, 8.96], [4.15, 8.29, 10.16], [6.22, 10.36, 10.16], [6.22, 8.29, 11.36], [4.14, 10.36, 12.85], [6.21, 8.29, 14.88], [4.14, 10.36, 16.37], [4.14, 8.29, 17.56], [6.21, 10.36, 17.56], [6.21, 8.29, 18.76], [4.14, 10.36, 20.25], [6.21, 8.29, 22.28], [4.15, 10.36, 23.75], [4.15, 8.29, 24.99], [6.21, 10.35, 24.96], [6.23, 8.29, 26.15], [4.15, 10.49, 27.78], [10.36, 0.0, 7.37], [8.29, 2.07, 8.96], [8.29, 0.0, 10.16], [10.36, 2.07, 10.16], [10.36, 0.0, 11.36], [8.29, 2.07, 12.85], [10.36, 0.0, 14.88], [8.29, 2.07, 16.37], [8.29, 0.0, 17.56], [10.36, 2.07, 17.56], [10.36, 0.0, 18.76], [8.29, 2.07, 20.25], [10.36, 0.0, 22.28], [8.29, 2.07, 23.76], [8.3, 0.0, 24.96], [10.36, 2.06, 24.99], [10.36, 12.42, 26.15], [8.16, 2.06, 27.78], [10.36, 4.15, 7.37], [8.29, 6.22, 8.96], [8.29, 4.15, 10.16], [10.36, 6.22, 10.16], [10.36, 4.15, 11.36], [8.29, 6.21, 12.85], [10.36, 4.14, 14.88], [8.29, 6.21, 16.37], [8.29, 4.14, 17.56], [10.36, 6.21, 17.56], [10.36, 4.14, 18.76], [8.29, 6.21, 20.25], [10.36, 4.14, 22.28], [8.29, 6.21, 23.77], [8.29, 4.14, 24.96], [10.37, 6.21, 24.93], [10.37, 4.15, 26.13], [8.42, 6.2, 27.69], [10.36, 8.29, 7.37], [8.29, 10.36, 8.96], [8.29, 8.29, 10.16], [10.36, 10.36, 10.16], [10.36, 8.29, 11.36], [8.29, 10.36, 12.85], [10.36, 8.29, 14.88], [8.29, 10.36, 16.37], [8.29, 8.29, 17.56], [10.36, 10.36, 17.56], [10.36, 8.29, 18.76], [8.29, 10.36, 20.25], [10.36, 8.29, 22.28], [8.29, 10.35, 23.77], [8.28, 8.28, 24.96], [10.36, 10.36, 24.96], [10.37, 8.28, 26.18], [8.3, 10.35, 27.67], [1.62, 4.56, 46.44], [4.39, 4.9, 46.36], [1.33, 7.97, 46.48], [1.03, 11.36, 46.14], [4.57, 4.71, 43.54], [10.53, 8.08, 43.31], [1.2, 4.98, 43.27], [0.95, 8.33, 43.11], [10.67, 7.93, 40.5], [1.09, 8.19, 40.25], [4.2, 5.08, 40.25], [3.95, 8.44, 40.01], [1.24, 8.04, 37.42], [0.99, 5.19, 37.17], [10.31, 8.29, 37.17], [3.84, 5.44, 36.93], [1.14, 5.03, 34.34], [3.99, 5.3, 34.11], [0.87, 8.4, 34.11], [6.82, 5.54, 33.87], [4.14, 5.11, 31.28], [0.81, 11.62, 31.06], [3.83, 8.5, 31.04], [0.45, 8.85, 30.9], [10.94, 1.45, 46.44], [1.28, 1.79, 46.36], [10.65, 4.86, 46.48], [10.36, 8.25, 46.14], [1.46, 1.61, 43.54], [7.42, 4.97, 43.31], [10.52, 1.88, 43.27], [10.27, 5.23, 43.11], [7.56, 4.83, 40.5], [10.42, 5.08, 40.25], [1.09, 1.97, 40.25], [0.84, 5.33, 40.01], [10.56, 4.93, 37.42], [10.31, 2.08, 37.17], [7.2, 5.19, 37.17], [0.73, 2.33, 36.93], [10.47, 1.94, 34.33], [0.87, 2.19, 34.12], [10.19, 5.31, 34.11], [3.72, 2.45, 33.91], [1.06, 2.03, 31.28], [10.1, 8.5, 30.96], [0.78, 5.39, 31.1], [9.75, 5.73, 30.89], [7.83, 10.78, 46.44], [10.6, 11.11, 46.36], [7.54, 1.75, 46.48], [7.25, 5.14, 46.14], [10.78, 10.93, 43.54], [4.32, 1.86, 43.31], [7.41, 11.2, 43.27], [7.16, 2.12, 43.11], [4.45, 1.72, 40.5], [7.31, 1.97, 40.25], [10.42, 11.29, 40.25], [10.16, 2.23, 40.01], [7.46, 1.82, 37.42], [7.2, 11.4, 37.17], [4.09, 2.08, 37.17], [10.05, 11.66, 36.93], [7.35, 11.25, 34.33], [10.2, 11.5, 34.1], [7.11, 2.18, 34.14], [0.63, 11.78, 33.88], [10.37, 11.37, 31.3], [6.98, 5.36, 31.04], [10.11, 2.34, 31.04], [6.7, 2.58, 30.94], [4.72, 7.67, 46.44], [7.49, 8.01, 46.36], [4.43, 11.07, 46.48], [4.14, 2.03, 46.14], [7.68, 7.82, 43.54], [1.21, 11.18, 43.31], [4.3, 8.09, 43.27], [4.06, 11.44, 43.11], [1.35, 11.04, 40.5], [4.2, 11.29, 40.25], [7.31, 8.19, 40.25], [7.05, 11.55, 40.01], [4.35, 11.15, 37.42], [4.09, 8.29, 37.17], [0.99, 11.4, 37.17], [6.95, 8.55, 36.93], [4.24, 8.14, 34.33], [7.1, 8.4, 34.09], [4.0, 11.49, 34.14], [9.95, 8.66, 33.84], [7.23, 8.24, 31.3], [3.91, 2.25, 31.12], [6.94, 11.66, 30.99], [3.59, 11.9, 30.95]], "largest_force_eV_per_A": 0.073}, "run_times": ["structure search with the learned potential PET-MAD and D3 (258 atoms): 460 s on 16 vCPUs (AMD EPYC).", "r²SCAN+rVV10 potentials and edges of a bulk crystal in our DFT code, 2 runs (4 to 6 atoms): 6 to 14 s each on 16 vCPUs (AMD EPYC, Intel Xeon).", "HSE06 band edges of a bulk crystal in our DFT code, 2 runs (4 to 6 atoms): 6 to 7 s each on 16 vCPUs (AMD EPYC).", "r²SCAN+rVV10 relaxation of a slab in our DFT code, 3 runs (96 to 258 atoms): 57 to 1,653 s each on 16 vCPUs (AMD EPYC).", "r²SCAN+rVV10 single point of a slab in our DFT code, 3 runs (96 to 258 atoms): 55 to 498 s each on 16 vCPUs (AMD EPYC, Intel Xeon)."]}